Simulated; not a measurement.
{"formula": "Cs2NaYSb2", "space_group": "Ibam", "property": "effective masses", "method": {"name": "r²SCAN+rVV10 without spin–orbit coupling or phonons, as the bare bands' conductivity masses, averaged over each edge's carriers at 300 K", "program": "The DFT code and BoltzTraP2 26.3.1", "known_error": "In our tests against HSE06 with spin–orbit coupling, r²SCAN's mean masses were 8% off for the electrons of 12 semiconductors and 13% off for the holes of nine, which were mostly too light."}, "notes": ["A carrier's mass is the harmonic mean over directions.", "The distance to the next band is the least at one k-point, among the states within 0.1 eV of the edge.", "Spin–orbit coupling on its heavy atoms can change the masses markedly.", "Coordinates of k are in the reciprocal axes of the conventional cell.", "The remaining notes are on the crystal's structure and ground state.", "The gap in r²SCAN+rVV10 is typically 20 to 30% too narrow, by our tests."], "structure": {"cell": {"a": 7.566, "b": 17.313, "c": 7.56}, "sites": [["Cs", "8j", 0.2158, 0.1799, 0], ["Na", "4a", 0, 0, 0.25], ["Y", "4b", 0.5, 0, 0.25], ["Sb", "8j", 0.2267, 0.4059, 0]], "relaxed_in": "r²SCAN+rVV10", "starting_structure": "a guess, made by putting other elements into another crystal's structure, and relaxing or resizing it with learned potentials"}, "values": {"electron_mass_mₑ": 1.1, "electron_masses_by_direction_mₑ": {"along c": 0.63, "along a": 1.2, "along b": 3.4}, "electron_density_of_states_mass_mₑ": 1.3, "effective_density_of_conduction_states_at_300_K_per_cm3": 3.5e+19, "conduction_bottom_at": "Γ", "distance_to_the_next_conduction_band_eV": 0.09, "hole_mass_mₑ": 1.1, "hole_masses_by_direction_mₑ": {"along c": 0.65, "along a": 0.91, "along b": 23}, "hole_density_of_states_mass_mₑ": 2.0, "effective_density_of_valence_states_at_300_K_per_cm3": 7.1e+19, "valence_top_at": "near k = (0.5, 0, 0)", "distance_to_the_next_valence_band_eV": 0.46}, "ground_state": {"method": "r²SCAN+rVV10", "program": "dft", "energy_above_hull_meV_per_atom": 0, "magnetic_order": "none"}, "run_times": {"this_property": ["r²SCAN+rVV10 single point with band energies, 6 runs (12 atoms, 3×3×3 k-mesh): from 5 s (bands at 26 k-points) to 19 s (bands at 320 k-points) on 16 vCPUs (AMD EPYC), summing to 68 s.", "BoltzTraP2, band interpolation and Boltzmann transport (12 atoms, 6 bands, 417 irreducible k-points): 9 s on 4 vCPUs (AMD EPYC).", "Together these used 19 vCPU-minutes."]}}